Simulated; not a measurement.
{"formula": "Sc2MoC3", "space_group": "Pbam", "property": "plasma frequency and Fermi velocity", "method": {"name": "r²SCAN", "program": "The DFT code and BoltzTraP2 26.3.1", "known_error": "In our tests on 28 metals, its plasma frequencies missed the measured ones by 13% in the median and were mostly too high, most of all in the magnets Fe and FeSn, at 1.7 and 2.6 times the measured."}, "notes": ["BoltzTraP2 interpolated the bands from 900 irreducible k-points. The sums over the Fermi surface are at 300 K, without spin–orbit coupling. The plasma frequency is Drude's, unscreened. All electrons are taken to have one mean free path λ, which isn't calculated. Correlations that make electrons heavier are left out."], "structure": {"cell": {"a": 5.921, "b": 14.516, "c": 3.343}, "sites": [["Sc", "2a", 0, 0, 0], ["Sc", "2d", 0, 0.5, 0.5], ["Sc", "4g", 0.1279, 0.3179, 0], ["Mo", "4h", 0.1945, 0.1532, 0.5], ["C", "4g", 0.1732, 0.5881, 0], ["C", "4h", 0.1204, 0.7803, 0.5], ["C", "4h", 0.1496, 0.8843, 0.5]], "relaxed_in": "r²SCAN", "starting_structure": "a guess, made by putting other elements into another crystal's structure, and relaxing or resizing it with learned potentials"}, "values": {"plasma_frequency_eV": 2.66, "rms_fermi_velocity_1e5_m_per_s": 3.04, "resistivity_times_mean_free_path_1e-16_ohm_m2": 22.9, "lowest_plasma_frequency_eV": 1.7, "highest_plasma_frequency_eV": 3.3, "resistivity_times_mean_free_path_along_best_axis_1e-16_ohm_m2": 15.4, "resistivity_times_mean_free_path_along_worst_axis_1e-16_ohm_m2": 53.9}, "ground_state": {"method": "r²SCAN", "program": "dft", "energy_above_hull_meV_per_atom": 60, "magnetic_order": "none"}, "notes_on_the_results": {"notes": ["The plasma frequency is 3.30 eV along c, 2.74 along a and 1.70 along b, with a root mean square of 2.66. On their own k-mesh, these sums have 0.35 states per eV and atom at the Fermi level.", "The resistivity times λ is 15.4 × 10⁻¹⁶ Ω m² along c, 21.0 along a and 53.9 along b, with a harmonic mean of 22.9."]}, "run_times": {"this_property": ["r²SCAN single point with band energies, 7 runs (24 atoms, 160 k-points): from 17 s (bands at 64 k-points) to 65 s (bands at 320 k-points) on 16 vCPUs, summing to 5.4 min.", "BoltzTraP2, band interpolation and Boltzmann transport, 4 runs (24 atoms, 8 bands): from 2 s (64 irreducible k-points) to 5 s (900 irreducible k-points) on 4 vCPUs (AMD EPYC), summing to 12 s.", "Together these used 87 vCPU-minutes."]}}